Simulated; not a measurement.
{"formula": "La6RuBr10", "space_group": "P-1", "property": "Bader charges", "method": {"name": "r²SCAN+rVV10, with Bader's analysis of the density", "program": "our DFT code", "known_error": "In our tests on over 100 crystals, our DFT code's and VASP's mean charges of an element differed by 0.01 e in the median, and by about 0.3 e at most, in perchlorates, where our DFT code's match a calculation with all the electrons."}, "notes": ["Sites are numbered by element in the order of the structure's list, and are given only where an element's atoms differ by 0.05 e or more.", "A Bader charge is not an oxidation state: in a salt it's usually smaller, and in an alloy it also counts how the atoms share the space.", "Our own script averages the atoms' charges, and gives any maximum of the density on a bond between two like atoms of a non-metal or metalloid to those atoms."], "caution": "The crystal's structure or ground state is in some doubt; see the notes after the results.", "values": {"mean_charges_e": {"La": 1.63, "Ru": -2.36, "Br": -0.74}, "charges_of_unlike_sites_e": {"La1": 1.72, "La2": 1.46, "La3": 1.71}, "mean_basin_volumes_Å3": {"La": 24.0, "Ru": 36.2, "Br": 37.5}}, "structure": {"cell": {"a": 7.866, "b": 9.136, "c": 9.917, "alpha": 118.95, "beta": 106.77, "gamma": 98.75}, "sites": [["La", "2i", 0.0009, 0.8427, 0.6513], ["La", "2i", 0.1166, 0.7672, 0.0383], ["La", "2i", 0.3989, 0.2534, 0.1766], ["Ru", "1a", 0, 0, 0], ["Br", "2i", 0.1306, 0.8767, 0.3849], ["Br", "2i", 0.1556, 0.5747, 0.7032], ["Br", "2i", 0.2694, 0.4648, 0.0431], ["Br", "2i", 0.4312, 0.3146, 0.5129], ["Br", "2i", 0.4473, 0.0483, 0.8307]], "relaxed_in": "r²SCAN+rVV10", "starting_structure": "a guess, made by putting other elements into another crystal's structure, and relaxing or resizing it with learned potentials"}, "ground_state": {"method": "r²SCAN+rVV10", "program": "our DFT code", "energy_above_hull_meV_per_atom": 5, "magnetic_order": "none"}, "notes_on_the_results": {"notes": ["The remaining notes are on the crystal's structure and ground state.", "The crystal's relaxation moved far from the starting structure.", "In r²SCAN+rVV10, a gap as narrow as this crystal's is often half the real one, or less."]}, "run_times": {"this_property": ["Our DFT code, r²SCAN+rVV10 single point with Bader charges (17 atoms, 80 k-points): 47 s on 16 vCPUs (Intel Xeon)."]}}